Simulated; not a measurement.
{"series": "The ideal strength of wurtzite AlN in tension along [2 -1 -1 0], by pressure", "what_changes": "the hydrostatic pressure", "about": "These values are gathered from the members' own records, and the series may have further members that aren't given here. A pair of members is compared in the methods that have both. The methods disagree on it if two put it in opposite orders, each by more than any stated margin, and it's otherwise too close to tell if one is within that margin. Signs are counted likewise. A percentage is null where the mean size is within the margin. Agreement between methods doesn't show that they're right.", "quantities": [{"quantity": "the peak stress, in GPa", "methods_and_checks": [{"for": ["-2 GPa", "4 GPa", "8 GPa"], "about": "The ideal strength is the first peak of the true stress against the engineering strain, along a path that keeps the cell's periodicity and the symmetry that the load leaves. It is an upper bound for a crystal with no defects, and real ones usually fail far below it. Each functional followed its own path in VASP 6.6.1 (a patched build), but any value of HSE06's is an estimate from a single point. Values of this sort haven't been checked against measurements."}, {"for": ["0 GPa"], "about": "The ideal strength is the first peak of the true stress against the engineering strain, along a path that keeps the cell's periodicity and the symmetry that the load leaves. It is an upper bound for a crystal with no defects, and real ones usually fail far below it. Each functional followed its own path in VASP 6.6.1 (a patched build), but any value of HSE06's is an estimate from a single point. On the cases calculated so far, the main method missed its check against published measurements, most of them taken from abstracts or at second hand: the limit in tension should be at least the strength of the best whiskers, nanowires and sheets, and was 2.4 times that at the median of 31 axes. But it was over 10% below in 5, mostly fcc metals along [1 1 0], whose measurements are themselves doubtful. Over all, the order was right in 84% of the pairs whose measurements differ by over 30%."}], "members": [{"member": "-2 GPa", "r2SCAN": 37.9, "PBEsol": 32.3, "RPBE": 35.2, "HSE06": 37.2}, {"member": "0 GPa", "r2SCAN": 37.0, "PBEsol": 31.2, "RPBE": 34.5, "HSE06": 36.3}, {"member": "4 GPa", "r2SCAN": 34.4, "PBEsol": 29.0, "RPBE": 32.3, "HSE06": 33.8}, {"member": "8 GPa", "r2SCAN": 32.6, "PBEsol": 26.4, "RPBE": 30.3, "HSE06": 32.0}], "agreement": {"margin": 0.2, "all methods": {"on_each_member's_sign": {"agree": 4, "disagree": 0}, "on_each_pair's_order": {"agree": 6, "disagree": 0}}, "PBEsol against r2SCAN": {"on_each_member's_sign": {"agree": 4, "disagree": 0}, "on_each_pair's_order": {"agree": 6, "disagree": 0}, "mean_difference": -5.75, "mean_absolute_difference_as_percent_of_the_mean_size": 16.2, "mean_absolute_difference_in_changes_between_members_as_percent_of_their_mean_size": 14.1}, "RPBE against r2SCAN": {"on_each_member's_sign": {"agree": 4, "disagree": 0}, "on_each_pair's_order": {"agree": 6, "disagree": 0}, "mean_difference": -2.4, "mean_absolute_difference_as_percent_of_the_mean_size": 6.8, "mean_absolute_difference_in_changes_between_members_as_percent_of_their_mean_size": 10.8}, "HSE06 against r2SCAN": {"on_each_member's_sign": {"agree": 4, "disagree": 0}, "on_each_pair's_order": {"agree": 6, "disagree": 0}, "mean_difference": -0.65, "mean_absolute_difference_as_percent_of_the_mean_size": 1.8, "mean_absolute_difference_in_changes_between_members_as_percent_of_their_mean_size": 2.2}}}, {"quantity": "the strain at the peak, in per cent", "methods_and_checks": [{"for": ["-2 GPa", "4 GPa", "8 GPa"], "about": "The ideal strength is the first peak of the true stress against the engineering strain, along a path that keeps the cell's periodicity and the symmetry that the load leaves. It is an upper bound for a crystal with no defects, and real ones usually fail far below it. Each functional followed its own path in VASP 6.6.1 (a patched build), but any value of HSE06's is an estimate from a single point. Values of this sort haven't been checked against measurements."}, {"for": ["0 GPa"], "about": "The ideal strength is the first peak of the true stress against the engineering strain, along a path that keeps the cell's periodicity and the symmetry that the load leaves. It is an upper bound for a crystal with no defects, and real ones usually fail far below it. Each functional followed its own path in VASP 6.6.1 (a patched build), but any value of HSE06's is an estimate from a single point. On the cases calculated so far, the main method missed its check against published measurements, most of them taken from abstracts or at second hand: the limit in tension should be at least the strength of the best whiskers, nanowires and sheets, and was 2.4 times that at the median of 31 axes. But it was over 10% below in 5, mostly fcc metals along [1 1 0], whose measurements are themselves doubtful. Over all, the order was right in 84% of the pairs whose measurements differ by over 30%."}], "members": [{"member": "-2 GPa", "r2SCAN": 18.2, "PBEsol": 16.4, "RPBE": 20.0}, {"member": "0 GPa", "r2SCAN": 17.5, "PBEsol": 16.2, "RPBE": 18.4}, {"member": "4 GPa", "r2SCAN": 15.0, "PBEsol": 14.2, "RPBE": 16.2}, {"member": "8 GPa", "r2SCAN": 14.4, "PBEsol": 12.5, "RPBE": 15.0}], "agreement": {"margin": 2.0, "all methods": {"on_each_member's_sign": {"agree": 4, "disagree": 0}, "on_each_pair's_order": {"agree": 3, "disagree": 0, "too_close_to_tell": 3}}, "PBEsol against r2SCAN": {"on_each_member's_sign": {"agree": 4, "disagree": 0}, "on_each_pair's_order": {"agree": 3, "disagree": 0, "too_close_to_tell": 3}, "mean_difference": -1.45, "mean_absolute_difference_as_percent_of_the_mean_size": 8.9, "mean_absolute_difference_in_changes_between_members_as_percent_of_their_mean_size": 27.3}, "RPBE against r2SCAN": {"on_each_member's_sign": {"agree": 4, "disagree": 0}, "on_each_pair's_order": {"agree": 4, "disagree": 0, "too_close_to_tell": 2}, "mean_difference": 1.12, "mean_absolute_difference_as_percent_of_the_mean_size": 6.9, "mean_absolute_difference_in_changes_between_members_as_percent_of_their_mean_size": 28.1}}}]}